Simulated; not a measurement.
{"formula": "YCu3S3", "space_group": "P-31m", "property": "elastic stiffness", "method": {"name": "r²SCAN, from the stresses under strains of about 1% with the atoms relaxed, at 0 K", "program": "dft", "known_error": "In our tests of r²SCAN on semiconductors and insulators without moments, the bulk modulus was typically 6% from the measured one (167 crystals), and the shear modulus 4%, mostly too high (57)."}, "notes": ["The constants are the independent ones, in Voigt's notation, with x along a and y in the plane of a and b.", "The first three moduli are a polycrystal's, as Hill's means of Reuss's and Voigt's bounds, and they give the sound speeds and the Debye temperature. The hydrostatic bulk modulus is a single crystal's, in the limit of zero pressure. The minimum conductivity is Cahill's estimate of what vibrations alone would carry in the same solid fully disordered, at high temperature, and isn't the crystal's.", "An elastically stable crystal can still have unstable vibrations.", "The remaining notes are on the crystal's structure and ground state.", "r²SCAN puts Cu's and Ag's filled d levels too high, so such a compound's gap is typically 0.6 to 1.1 eV too narrow, and can close."], "structure": {"cell": {"a": 6.649, "c": 6.37}, "sites": [["Y", "2c", "1/3", "2/3", 0], ["Cu", "6k", 0.3399, 0, 0.3704], ["S", "6k", 0.3308, 0, 0.7475]], "relaxed_in": "r²SCAN", "starting_structure": "a guess, made by putting other elements into another crystal's structure, and relaxing or resizing it with learned potentials"}, "values": {"bulk_modulus_GPa": 86.7, "shear_modulus_GPa": 38.4, "young_modulus_GPa": 100, "poisson_ratio": 0.31, "elastically_stable": true, "elastic_constants_GPa": {"C11": 151, "C12": 59.4, "C13": 51.1, "C33": 155, "C44": 29.4, "C15": -9.2}, "density_g_per_cm3": 5.12, "hydrostatic_bulk_modulus_GPa": 86.7, "bulk_modulus_bounds_GPa": [86.7, 86.7], "shear_modulus_bounds_GPa": [36.2, 40.6], "universal_anisotropy_index": 0.62, "bulk_over_shear_modulus": 2.26, "young_moduli_along_x_y_z_GPa": [116, 116, 130], "linear_compressibilities_along_x_y_z_per_TPa": [3.79, 3.79, 3.96], "longitudinal_sound_speed_km_per_s": 5.19, "transverse_sound_speed_km_per_s": 2.74, "mean_sound_speed_km_per_s": 3.06, "debye_temperature_K": 352, "minimum_lattice_thermal_conductivity_W_per_m_K": 0.88}, "measured": ["Measured on Cu3YS3 (trigonal, P-3): density 4.9 g/cm³ (X-ray).", "Measured on Cu3YS3 (trigonal, P-3): density 4.7 g/cm³ (pycnometric)."], "ground_state": {"method": "r²SCAN", "program": "dft", "energy_above_hull_meV_per_atom": 0, "magnetic_order": "none"}, "run_times": {"this_property": ["r²SCAN relaxation in a fixed cell for the elastic constants, 5 runs (14 atoms, 96 k-points): from 7 s (1 step) to 17 s (5 steps) on 16 vCPUs (AMD EPYC), summing to 68 s."]}}